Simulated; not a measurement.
{"series": "Ideal strengths of spinel ZnGa2O4", "what_changes": "the load", "about": "These values are gathered from the members' own records, and the series may have further members that aren't given here. A pair of members is compared in the methods that have both. The methods disagree on it if two put it in opposite orders, each by more than any stated margin, and it's otherwise too close to tell if one is within that margin. Signs are counted likewise. A percentage is null where the mean size is within the margin. Agreement between methods doesn't show that they're right.", "quantities": [{"quantity": "the peak stress, in GPa", "methods_and_checks": [{"for": ["tension along [1 0 0]", "tension along [1 1 0]", "tension along [1 1 1]"], "about": "The ideal strength is the first peak of the true stress against the engineering strain, along a path that keeps the cell's periodicity and the symmetry that the load leaves. It is an upper bound for a crystal with no defects, and real ones usually fail far below it. Each functional followed its own path in VASP 6.6.1 (a patched build), but any value of HSE06's is an estimate from a single point. On the cases calculated so far, the main method missed its check against published measurements, most of them taken from abstracts or at second hand: the limit in tension should be at least the strength of the best whiskers, nanowires and sheets, and was 2.4 times that at the median of 31 axes. But it was over 10% below in 5, mostly fcc metals along [1 1 0], whose measurements are themselves doubtful. Over all, the order was right in 84% of the pairs whose measurements differ by over 30%."}, {"for": ["shear on (1 1 1) along [-1 -1 2]", "shear on (1 1 1) along [1 -1 0]", "shear on (1 1 1) along [1 1 -2]"], "about": "The ideal strength is the first peak of the true stress against the engineering strain, along a path that keeps the cell's periodicity and the symmetry that the load leaves. It is an upper bound for a crystal with no defects, and real ones usually fail far below it. Each functional followed its own path in VASP 6.6.1 (a patched build), but any value of HSE06's is an estimate from a single point. On the cases calculated so far, the main method missed its check against published measurements, most of them taken from abstracts or at second hand: a crystal's lowest limit in shear differed from the stress at an indenter's first pop-in by 38% (1.9 GPa) at the median of 22 crystals, and was the higher in 12, and the order was right in 83% of the pairs whose measurements differ by over 30%."}], "members": [{"member": "tension along [1 0 0]", "note": "In r²SCAN the path becomes unstable at about 14.3% strain and 18.8 GPa, which is 87% of its highest stress, by a soft phonon at Γ. Beyond that the crystal would leave this path. It may fail there, or turn into a less symmetric form that carries more, which wasn't followed.", "r2SCAN": 21.6, "PBEsol": 20.8, "RPBE": 14.6, "HSE06": 20.5}, {"member": "tension along [1 1 0]", "r2SCAN": 23.0, "PBEsol": 21.9, "RPBE": 18.3, "HSE06": 23.5}, {"member": "tension along [1 1 1]", "r2SCAN": 29.5, "PBEsol": 27.3, "RPBE": 19.8, "HSE06": 28.1}, {"member": "shear on (1 1 1) along [-1 -1 2]", "note": "In r²SCAN the path becomes unstable at about 21.8% strain and 15.2 GPa, which is 84% of its highest stress, by a soft phonon at Γ. Beyond that the crystal would leave this path. It may fail there, or turn into a less symmetric form that carries more, which wasn't followed.", "r2SCAN": 18.2, "PBEsol": 17.4, "RPBE": 13.8, "HSE06": 18.3}, {"member": "shear on (1 1 1) along [1 -1 0]", "r2SCAN": 12.9, "PBEsol": 12.2, "RPBE": 10.8, "HSE06": 13.4}, {"member": "shear on (1 1 1) along [1 1 -2]", "note": "In r²SCAN the path becomes unstable at about 29.3% strain and 11.6 GPa, which is 84% of its highest stress, by a soft phonon at Γ. Beyond that the crystal would leave this path. It may fail there, or turn into a less symmetric form that carries more, which wasn't followed. The functionals peak at very different strains, so they may not fail in the same way.", "r2SCAN": 13.9, "PBEsol": 12.9, "RPBE": 10.1, "HSE06": 13.7}], "agreement": {"margin": 0.2, "all methods": {"on_each_member's_sign": {"agree": 6, "disagree": 0}, "on_each_pair's_order": {"agree": 14, "disagree": 1}}, "PBEsol against r2SCAN": {"on_each_member's_sign": {"agree": 6, "disagree": 0}, "on_each_pair's_order": {"agree": 15, "disagree": 0}, "mean_difference": -1.1, "mean_absolute_difference_as_percent_of_the_mean_size": 5.5, "mean_absolute_difference_in_changes_between_members_as_percent_of_their_mean_size": 7.6}, "RPBE against r2SCAN": {"on_each_member's_sign": {"agree": 6, "disagree": 0}, "on_each_pair's_order": {"agree": 14, "disagree": 1}, "mean_difference": -5.28, "mean_absolute_difference_as_percent_of_the_mean_size": 26.6, "mean_absolute_difference_in_changes_between_members_as_percent_of_their_mean_size": 42.1}, "HSE06 against r2SCAN": {"on_each_member's_sign": {"agree": 6, "disagree": 0}, "on_each_pair's_order": {"agree": 15, "disagree": 0}, "mean_difference": -0.267, "mean_absolute_difference_as_percent_of_the_mean_size": 3.2, "mean_absolute_difference_in_changes_between_members_as_percent_of_their_mean_size": 12.8}}}, {"quantity": "the strain at the peak, in per cent", "methods_and_checks": [{"for": ["tension along [1 0 0]", "tension along [1 1 0]", "tension along [1 1 1]"], "about": "The ideal strength is the first peak of the true stress against the engineering strain, along a path that keeps the cell's periodicity and the symmetry that the load leaves. It is an upper bound for a crystal with no defects, and real ones usually fail far below it. Each functional followed its own path in VASP 6.6.1 (a patched build), but any value of HSE06's is an estimate from a single point. On the cases calculated so far, the main method missed its check against published measurements, most of them taken from abstracts or at second hand: the limit in tension should be at least the strength of the best whiskers, nanowires and sheets, and was 2.4 times that at the median of 31 axes. But it was over 10% below in 5, mostly fcc metals along [1 1 0], whose measurements are themselves doubtful. Over all, the order was right in 84% of the pairs whose measurements differ by over 30%."}, {"for": ["shear on (1 1 1) along [-1 -1 2]", "shear on (1 1 1) along [1 -1 0]", "shear on (1 1 1) along [1 1 -2]"], "about": "The ideal strength is the first peak of the true stress against the engineering strain, along a path that keeps the cell's periodicity and the symmetry that the load leaves. It is an upper bound for a crystal with no defects, and real ones usually fail far below it. Each functional followed its own path in VASP 6.6.1 (a patched build), but any value of HSE06's is an estimate from a single point. On the cases calculated so far, the main method missed its check against published measurements, most of them taken from abstracts or at second hand: a crystal's lowest limit in shear differed from the stress at an indenter's first pop-in by 38% (1.9 GPa) at the median of 22 crystals, and was the higher in 12, and the order was right in 83% of the pairs whose measurements differ by over 30%."}], "members": [{"member": "tension along [1 0 0]", "note": "In r²SCAN the path becomes unstable at about 14.3% strain and 18.8 GPa, which is 87% of its highest stress, by a soft phonon at Γ. Beyond that the crystal would leave this path. It may fail there, or turn into a less symmetric form that carries more, which wasn't followed.", "r2SCAN": 22.5, "PBEsol": 22.5, "RPBE": 20.0}, {"member": "tension along [1 1 0]", "r2SCAN": 16.7, "PBEsol": 16.5, "RPBE": 17.5}, {"member": "tension along [1 1 1]", "r2SCAN": 12.5, "PBEsol": 12.1, "RPBE": 10.0}, {"member": "shear on (1 1 1) along [-1 -1 2]", "note": "In r²SCAN the path becomes unstable at about 21.8% strain and 15.2 GPa, which is 84% of its highest stress, by a soft phonon at Γ. Beyond that the crystal would leave this path. It may fail there, or turn into a less symmetric form that carries more, which wasn't followed.", "r2SCAN": 31.5, "PBEsol": 31.5, "RPBE": 31.5}, {"member": "shear on (1 1 1) along [1 -1 0]", "r2SCAN": 28.0, "PBEsol": 28.0, "RPBE": 28.0}, {"member": "shear on (1 1 1) along [1 1 -2]", "note": "In r²SCAN the path becomes unstable at about 29.3% strain and 11.6 GPa, which is 84% of its highest stress, by a soft phonon at Γ. Beyond that the crystal would leave this path. It may fail there, or turn into a less symmetric form that carries more, which wasn't followed. The functionals peak at very different strains, so they may not fail in the same way.", "r2SCAN": 52.5, "PBEsol": 56.0, "RPBE": 31.5}], "agreement": {"margin": 2.0, "all methods": {"on_each_member's_sign": {"agree": 6, "disagree": 0}, "on_each_pair's_order": {"agree": 14, "disagree": 0, "too_close_to_tell": 1}}, "PBEsol against r2SCAN": {"on_each_member's_sign": {"agree": 6, "disagree": 0}, "on_each_pair's_order": {"agree": 15, "disagree": 0}, "mean_difference": 0.483, "mean_absolute_difference_as_percent_of_the_mean_size": 2.5, "mean_absolute_difference_in_changes_between_members_as_percent_of_their_mean_size": 8.0}, "RPBE against r2SCAN": {"on_each_member's_sign": {"agree": 6, "disagree": 0}, "on_each_pair's_order": {"agree": 14, "disagree": 0, "too_close_to_tell": 1}, "mean_difference": -4.2, "mean_absolute_difference_as_percent_of_the_mean_size": 16.4, "mean_absolute_difference_in_changes_between_members_as_percent_of_their_mean_size": 47.6}}}]}